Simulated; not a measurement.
{"title": "Zr dissolved in IrAl", "series": ["Guests in IrAl, on the Al site", "Guests in IrAl, on the Ir site", "Zr in intermetallic compounds, on a host atom's site"], "method": "Plane-wave PAW DFT in our DFT code, in a neutral periodic cell of the ideal crystal, of fixed size, at 0 K, with no zero-point energy or spin–orbit coupling. The learned potential PET-OMat-S 1.0 proposed starting structures, and gives none of the values. r²SCAN relaxed them with quicker settings: a 2×2×2 k-mesh, a smearing of 0.2 eV, coarser grids, larger cores for a host's late metals, and plane waves that fade out around 390 eV. r²SCAN's energies are single points at those structures, on a 5×5×5 mesh (interpolated from a coarser one) with that cutoff at 570 eV and a search for lower electronic and magnetic states, and are extrapolated from a smearing of 0.1 eV to none. PBEsol, RPBE and optB86b-vdW gave single points on the coarse mesh, with spin only where r²SCAN has moments and with those structures stretched to each one's own lattice, and take r²SCAN's correction for the mesh.", "definitions": "A solution energy is that of putting one guest atom in the crystal, and is positive where that costs energy. The guest comes from hexagonal close-packed Zr. A removed host atom joins its own pure element (face-centred cubic Ir; face-centred cubic Al), so energies for different sites aren't for one equilibrium. A relaxation volume is by how much the defect would swell a free crystal, from the cell's pressure. The strain energy is roughly what that swelling would take off the solution energy, and hasn't been taken off.", "known_errors": "These solution energies haven't been checked against measurements. In tests, a final mesh 1.6 times as dense moved 9 solution energies by 0.03 eV on average (0.9% of their size, and 0.06 eV at most). Cells of twice the size moved 15 solution energies by 0.05 eV on average (1.4% of their size, and 0.19 eV at most). VASP in our DFT code's place moved 9 solution energies by 0.01 eV on average (0.3% of their size, and 0.03 eV at most).", "doubts": ["Some of these results are doubtful; see the notes after them."], "host": {"name": "IrAl", "structure": "CsCl type", "space_group": "Pm-3m (221)", "r²SCAN lattice constants, Å": [2.994, 2.994, 2.994], "r²SCAN bulk modulus, GPa": 250, "supercell": "108 sites, at least 12.7 Å from their images", "formation energy, eV per atom": {"r²SCAN": -1.04, "PBEsol": -0.93, "RPBE": -0.92, "optB86b-vdW": -0.93}, "r²SCAN mean Bader charges, e": {"Ir": -2.33, "Al": 2.33}}, "sites": {"on the Ir site": {"solution energy, eV": {"against pure Ir": {"r²SCAN": 2.97, "PBEsol": 2.64, "RPBE": 2.56, "optB86b-vdW": 2.57}}, "agreement": "r²SCAN, PBEsol, RPBE and optB86b-vdW put it from 2.56 to 2.97 eV, a spread of 14% of r²SCAN's value.", "in r²SCAN": {"guest's nearest atoms' distances, Å": {"Al": [2.7, 2.7, 2.7, 2.7, 2.7, 2.7, 2.7, 2.7], "Ir": [2.99, 2.99, 3.0, 3.0, 3.0, 3.0]}, "guest's Bader charge, e": 0.94, "guest's Bader volume, Å³": 13.8, "guest's moment, μB": 0.95, "relaxation volume, Å³": 10.3, "those distances in the perfect crystal, Å": {"Al": [2.59, 2.59, 2.59, 2.59, 2.59, 2.59, 2.59, 2.59], "Ir": [2.99, 2.99, 2.99, 2.99, 2.99, 2.99]}, "guest's distance from the site, Å": 0.0, "largest move of a host atom, Å": 0.11, "strain energy of the fixed cell, eV": 0.06, "atoms around the guest (x y z from it, Å)": "Al 1.56 1.56 1.55; Al 1.56 1.56 -1.55; Al -1.56 1.56 -1.55; Al -1.56 1.56 1.55; Al 1.56 -1.56 -1.55; Al 1.56 -1.56 1.55; Al -1.56 -1.56 -1.55; Al -1.56 -1.56 1.55; Ir 0.00 0.00 -2.99; Ir 0.00 0.00 2.99; Ir 0.00 3.00 0.00; Ir 3.00 0.00 0.00; Ir 0.00 -3.00 0.00; Ir -3.00 0.00 0.00"}}, "on the Al site": {"solution energy, eV": {"against pure Al": {"r²SCAN": 1.11, "PBEsol": 0.92, "RPBE": 0.83, "optB86b-vdW": 0.82}}, "agreement": "r²SCAN, PBEsol, RPBE and optB86b-vdW put it from 0.82 to 1.11 eV, a spread of 26% of r²SCAN's value.", "in r²SCAN": {"guest's nearest atoms' distances, Å": {"Ir": [2.66, 2.66, 2.66, 2.66, 2.66, 2.66, 2.66, 2.67], "Al": [3.02, 3.03, 3.03, 3.03, 3.03, 3.03]}, "guest's Bader charge, e": 1.78, "guest's Bader volume, Å³": 10.5, "guest's moment, μB": 0.0, "relaxation volume, Å³": 10.5, "those distances in the perfect crystal, Å": {"Ir": [2.59, 2.59, 2.59, 2.59, 2.59, 2.59, 2.59, 2.59], "Al": [2.99, 2.99, 2.99, 2.99, 2.99, 2.99]}, "guest's distance from the site, Å": 0.0, "largest move of a host atom, Å": 0.07, "strain energy of the fixed cell, eV": 0.06, "atoms around the guest (x y z from it, Å)": "Ir 1.54 -1.54 -1.54; Ir -1.54 1.54 1.54; Ir -1.54 -1.54 1.54; Ir 1.54 -1.54 1.54; Ir -1.54 -1.54 -1.54; Ir -1.54 1.54 -1.54; Ir 1.54 1.54 -1.54; Ir 1.54 1.54 1.54; Al 0.00 0.00 3.02; Al 0.00 0.00 -3.03; Al 0.00 -3.03 0.00; Al 3.03 0.00 0.00; Al 0.00 3.03 0.00; Al -3.03 0.00 0.00"}}}, "notes_on_the_results": {"doubts": ["In r²SCAN this ideal crystal would gain by forming vacancies at any chemical potentials, so a real one probably differs from it, and nothing is given for an equilibrium.", "The final run for the guest on the Ir site fell 0.16 eV into another electronic or magnetic state, and the atoms weren't relaxed again."]}, "run_times": ["r²SCAN relaxation of the perfect supercell, in our DFT code (108 atoms): 48 s on 16 vCPUs (AMD EPYC).", "r²SCAN single points at the full cutoff, on the fine mesh with a search for lower electronic states, and on the coarse mesh, in our DFT code, 3 runs (108 atoms): 36 to 49 s each on one H100.", "single points in PBEsol, RPBE, optB86b-vdW, in our DFT code, 3 runs (108 atoms): 11 to 33 s each on one H100.", "relaxations of a reference crystal or molecule in each functional, in our DFT code, 8 runs (1 to 2 atoms): 6 to 30 s each on 8 vCPUs (AMD EPYC, Intel Xeon).", "a search for single sites' forms with the learned potential PET-OMat-S 1.0, which only proposes structures, 2 runs (108 atoms): 48 to 51 s each on 4 vCPUs (AMD EPYC).", "r²SCAN relaxations of one site, in our DFT code, 2 runs (108 atoms): 66 to 68 s each on 8 vCPUs (Intel Xeon 6975P-C)."]}